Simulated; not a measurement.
{"formula": "Cd4PoSe3", "space_group": "Pmm2", "property": "band gap", "method": {"name": "HSE06, without phonons or spin–orbit coupling, but for the values that name the coupling", "program": "dft", "known_error": "We have no test against measurement on compounds of Po or At, and in our tests on 56 of Tl, Pb or Bi, HSE06 without spin–orbit coupling missed the measured gap by 0.5 eV on average, and was usually too wide."}, "notes": ["The change that spin–orbit coupling makes to the gap is from HSE06 made self-consistent with it.", "The gap with the coupling is the one to compare with measurement.", "In our tests on 16 gaps under 4 eV, HSE06 with the coupling was 0.2 eV narrower than measured on average, and it can be 1 eV narrower in an ionic crystal.", "Coordinates of k are in the reciprocal axes of the conventional cell.", "The remaining notes are on the crystal's structure and ground state.", "Nearly all the compounds of Po from which the hull is built are copies of like elements' compounds, so a missing competing phase is likelier than usual."], "caution": "Some of these results are doubtful; see the notes after them.", "values": {"band_gap_eV": 0.61, "gap_type": "direct", "valence_top_at": "Γ", "conduction_bottom_at": "Γ", "least_direct_gap_eV": 0.61, "band_gap_with_spin_orbit_eV": 0.26, "least_direct_gap_with_spin_orbit_eV": 0.26}, "structure": {"cell": {"a": 4.418, "b": 8.854, "c": 6.231}, "sites": [["Cd", "1a", 0, 0, 0], ["Cd", "1b", 0, 0.5, 0.0537], ["Cd", "2h", 0.5, 0.2671, 0.5541], ["Po", "1c", 0.5, 0, 0.2926], ["Se", "1d", 0.5, 0.5, 0.2895], ["Se", "2g", 0, 0.2619, 0.7917]], "relaxed_in": "r²SCAN+rVV10", "starting_structure": "a guess, made by putting other elements into another crystal's structure, with its cell estimated from like compounds, by learned potentials and a fit to DFT's volumes"}, "ground_state": {"method": "r²SCAN+rVV10", "program": "dft", "energy_above_hull_meV_per_atom": 17, "band_gap_eV": 0.24, "band_gap_with_spin_orbit_eV": 0.0, "magnetic_order": "none"}, "notes_on_the_results": {"notes": ["The valence bands are as high at the zone-boundary point k = (0, 0.5, 0), to within 0.01 eV.", "In so narrow a gap the coupling may have inverted the bands, which this calculation doesn't check."]}, "run_times": {"this_property": ["HSE06 single point with band energies, 4 runs (8 atoms): from 28 s (45 k-points, bands at 5 k-points) to 1.9 min (90 k-points, bands at 7 k-points) on 16 vCPUs, summing to 4.1 min.", "HSE06+SOC single point with band energies, 3 runs (8 atoms, 45 k-points): from 1.9 min (bands at 1 k-point) to 7.7 min (bands at 7 k-points) on 32 vCPUs, summing to 17 min.", "Together these used 10 vCPU-hours."]}}